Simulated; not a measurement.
{"material": "amorphous Si₆₁Al₃₉ oxynitride with 28% N", "family": "silicate, aluminate and oxynitride glasses", "design": {"Al": 39, "Mg": 0, "Sr": 0, "La": 0, "Y": 0, "Sc": 0, "Ta": 0, "Ti": 0, "nitrogen": 28}, "nominal_atomic_percent": {"Si": 23.61, "Al": 15.1, "O": 44.13, "N": 17.16}, "method": "One small cell of this glass, which a learned potential quenched from the melt. r²SCAN in the DFT code relaxed the atoms without spin, in a cell whose volume the potential had set, and HSE06 was run on the result. A gap lies between a cell's highest filled and lowest empty levels at Γ, so tail and defect states count. The formation energy is from the elements' crystals and O₂ and N₂ molecules, with no correction. The quench is many orders of magnitude faster than any real melt's, and the glass has no hydrogen or pores, so a deposited film may be denser or lighter. This composition may crystallise, unmix or lose nitrogen when it is really melted.", "check_against_measurements": "None of these values has been checked against measurements.", "atoms_in_the_cell": {"Al": 12, "N": 14, "O": 35, "Si": 19}, "shows_crystalline_order": false, "formation_energy_ev_per_atom": -2.36, "r2scan_gap_ev": 3.594, "hse06_gap_ev": 4.525, "relaxation": {"converged": true, "steps": 7, "energy_change_ev": -0.129, "largest_force_left_ev_per_angstrom": 0.052}, "structure_from_the_learned_potential": {"cubic_cell_side_angstrom": 9.977, "positions_angstrom": {"Al": [[0.762, 2.85, 2.936], [9.612, 7.502, 4.382], [2.972, 4.89, 7.419], [6.398, 9.824, 5.878], [1.352, 5.371, 5.133], [0.088, 6.219, 7.418], [9.186, 2.85, 5.1], [4.194, 0.59, 9.609], [6.818, 2.818, 9.515], [9.844, 7.533, 9.926], [7.999, 4.039, 7.339], [3.443, 8.778, 6.74]], "N": [[3.315, 9.793, 8.149], [3.596, 6.962, 7.457], [7.338, 0.343, 2.136], [8.19, 5.886, 6.858], [4.198, 7.497, 0.384], [8.075, 1.377, 9.423], [5.703, 5.963, 5.624], [9.388, 1.844, 3.604], [4.129, 7.251, 3.434], [6.282, 7.078, 8.394], [2.845, 9.112, 2.471], [0.482, 4.19, 1.556], [2.399, 0.715, 0.291], [8.009, 6.588, 4.005]], "O": [[3.13, 5.324, 5.127], [6.307, 9.257, 9.948], [9.426, 9.044, 3.668], [5.08, 9.894, 3.885], [5.89, 3.526, 0.826], [2.809, 9.117, 5.196], [7.577, 8.67, 6.584], [5.951, 2.425, 3.204], [2.259, 1.926, 2.751], [6.433, 3.434, 7.782], [5.195, 1.846, 8.985], [4.582, 0.878, 1.542], [8.294, 4.074, 9.265], [0.808, 6.252, 3.611], [4.999, 4.793, 3.174], [2.832, 5.347, 9.147], [9.071, 2.522, 7.003], [7.45, 0.543, 4.718], [0.213, 5.721, 9.271], [5.505, 1.252, 6.461], [0.491, 0.415, 8.26], [9.006, 8.97, 0.484], [3.886, 3.424, 7.167], [9.315, 6.588, 1.572], [0.653, 3.82, 4.533], [9.214, 7.658, 8.282], [5.148, 8.52, 6.234], [0.498, 2.872, 9.154], [2.04, 6.587, 1.476], [7.487, 4.661, 2.386], [1.262, 4.941, 6.917], [0.496, 6.999, 5.846], [1.637, 8.039, 9.302], [7.813, 4.006, 5.359], [6.781, 6.972, 1.261]], "Si": [[5.905, 7.649, 0.037], [7.403, 5.636, 5.291], [3.734, 8.889, 3.918], [0.754, 5.768, 2.07], [9.878, 4.196, 9.882], [8.519, 0.417, 3.507], [7.795, 6.253, 2.341], [7.78, 0.021, 0.491], [5.815, 0.881, 2.725], [3.062, 6.937, 9.141], [7.776, 7.447, 7.577], [9.498, 1.722, 8.485], [1.853, 9.803, 8.974], [3.318, 7.543, 1.91], [2.837, 0.73, 1.87], [6.061, 3.833, 2.38], [5.125, 2.454, 7.43], [5.254, 7.004, 6.963], [4.476, 5.811, 4.336]]}}, "structure_relaxed_by_dft": {"cubic_cell_side_angstrom": 9.977, "positions_angstrom": {"Al": [[0.764, 2.836, 2.966], [9.617, 7.533, 4.369], [2.985, 4.891, 7.401], [6.429, 9.833, 5.918], [1.344, 5.387, 5.139], [0.089, 6.217, 7.421], [9.162, 2.844, 5.081], [4.066, 0.721, 9.598], [6.824, 2.828, 9.528], [9.868, 7.539, 9.956], [7.998, 4.046, 7.353], [3.463, 8.835, 6.726]], "N": [[3.279, 9.847, 8.141], [3.584, 6.996, 7.434], [7.331, 0.335, 2.132], [8.197, 5.887, 6.859], [4.209, 7.511, 0.371], [8.087, 1.38, 9.451], [5.704, 5.988, 5.619], [9.36, 1.845, 3.586], [4.117, 7.236, 3.417], [6.264, 7.054, 8.382], [2.809, 9.095, 2.464], [0.482, 4.183, 1.574], [2.307, 0.736, 0.301], [8.019, 6.585, 4.0]], "O": [[3.134, 5.339, 5.129], [6.447, 9.174, 9.918], [9.43, 9.052, 3.62], [5.039, 9.892, 3.839], [5.884, 3.521, 0.837], [2.802, 9.085, 5.178], [7.611, 8.657, 6.599], [5.928, 2.398, 3.193], [2.256, 1.907, 2.787], [6.44, 3.449, 7.805], [5.189, 1.863, 8.98], [4.543, 0.867, 1.499], [8.306, 4.078, 9.284], [0.833, 6.264, 3.603], [5.017, 4.778, 3.194], [2.89, 5.347, 9.133], [9.063, 2.533, 7.013], [7.459, 0.517, 4.733], [0.236, 5.702, 9.27], [5.547, 1.273, 6.468], [0.458, 0.403, 8.238], [9.126, 9.019, 0.537], [3.904, 3.432, 7.148], [9.315, 6.584, 1.57], [0.63, 3.837, 4.548], [9.186, 7.635, 8.335], [5.167, 8.55, 6.254], [0.508, 2.854, 9.165], [2.035, 6.589, 1.451], [7.492, 4.621, 2.42], [1.279, 4.965, 6.922], [0.47, 6.992, 5.841], [1.638, 8.038, 9.278], [7.79, 4.005, 5.377], [6.777, 6.911, 1.257]], "Si": [[5.921, 7.624, 0.033], [7.415, 5.641, 5.298], [3.72, 8.877, 3.896], [0.758, 5.766, 2.07], [9.895, 4.182, 9.894], [8.502, 0.408, 3.507], [7.797, 6.215, 2.344], [7.829, 0.003, 0.503], [5.788, 0.86, 2.687], [3.089, 6.938, 9.119], [7.769, 7.433, 7.593], [9.489, 1.721, 8.49], [1.817, 9.815, 8.965], [3.322, 7.551, 1.895], [2.778, 0.714, 1.874], [6.057, 3.805, 2.39], [5.146, 2.469, 7.431], [5.239, 7.022, 6.961], [4.477, 5.808, 4.329]]}}, "run_times": ["a learned potential's quench at 7 K/ps in LAMMPS, 4 melts to a run, 4 runs (398 to 400 atoms): 4,285 to 5,918 s each on 4 vCPUs (AMD EPYC).", "a learned potential's quench of 6 small cells in LAMMPS (80 atoms): 211 s on 4 vCPUs (AMD EPYC).", "r²SCAN relaxation, 6 runs (80 to 83 atoms): 22 to 47 s each on 16 vCPUs (Intel Xeon).", "r²SCAN single point, 6 runs (80 to 83 atoms): 5 to 13 s each on 16 vCPUs (AMD EPYC, Intel Xeon).", "HSE06 single point, 6 runs (80 to 83 atoms): 12 to 34 s each on 16 vCPUs (Intel Xeon)."]}